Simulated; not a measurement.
{"formula": "Mg2InN", "space_group": "Cmcm", "property": "plasma frequency and Fermi velocity", "method": {"name": "r²SCAN", "program": "The DFT code and BoltzTraP2 26.3.1", "known_error": "In our tests on 28 metals, its plasma frequencies missed the measured ones by 13% in the median and were mostly too high, most of all in the magnets Fe and FeSn, at 1.7 and 2.6 times the measured."}, "notes": ["BoltzTraP2 interpolated the bands from 4963 irreducible k-points. The sums over the Fermi surface are at 300 K, without spin–orbit coupling. The plasma frequency is Drude's, unscreened. All electrons are taken to have one mean free path λ, which isn't calculated. Correlations that make electrons heavier are left out."], "structure": {"cell": {"a": 3.19, "b": 19.64, "c": 4.287}, "sites": [["Mg", "4c", 0, 0.1338, 0.25], ["Mg", "4c", 0, 0.275, 0.25], ["In", "4c", 0, 0.4516, 0.25], ["N", "4c", 0, 0.703, 0.25]], "relaxed_in": "r²SCAN", "starting_structure": "a guess, made by putting other elements into another crystal's structure, and relaxing or resizing it with learned potentials"}, "values": {"plasma_frequency_eV": 3.95, "rms_fermi_velocity_1e5_m_per_s": 9.82, "resistivity_times_mean_free_path_1e-16_ohm_m2": 33.3, "lowest_plasma_frequency_eV": 0.45, "highest_plasma_frequency_eV": 5.09, "resistivity_times_mean_free_path_along_best_axis_1e-16_ohm_m2": 20.7, "resistivity_times_mean_free_path_along_worst_axis_1e-16_ohm_m2": null}, "ground_state": {"method": "r²SCAN", "program": "dft", "energy_above_hull_meV_per_atom": 61, "magnetic_order": "none"}, "notes_on_the_results": {"notes": ["The plasma frequency is 5.09 eV along a, 4.54 along c and 0.45 along b, with a root mean square of 3.95. On their own k-mesh, these sums have 0.10 states per eV and atom at the Fermi level.", "The resistivity times λ is 20.7 × 10⁻¹⁶ Ω m² along a, 24.2 along c and 2200 along b, with a harmonic mean of 33.3. A product of over 999 isn't given as a value, since it is only rough, and the k-mesh's noise can make it far too low."]}, "run_times": {"this_property": ["r²SCAN single point with band energies (8 atoms, 384 k-points, bands at 112 k-points): 12 s on 4 vCPUs (AMD EPYC).", "r²SCAN single point with band energies, 9 runs (8 atoms, 384 k-points): from 7 s (bands at 320 k-points) to 26 s (bands at 2,481 k-points) on 16 vCPUs (AMD EPYC), summing to 2.1 min.", "BoltzTraP2, band interpolation and Boltzmann transport, 4 runs (8 atoms, 4 bands): from 4 s (112 irreducible k-points) to 24 s (1,840 irreducible k-points) on 4 vCPUs (AMD EPYC), summing to 40 s.", "BoltzTraP2, band interpolation and Boltzmann transport (8 atoms, 4 bands, 4,963 irreducible k-points): 73 s on 32 vCPUs (AMD EPYC).", "Together these used 76 vCPU-minutes."]}}